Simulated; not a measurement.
{"property": "wetting of a surface by a metal: the energies of its first pseudomorphic layers", "metal": "Pt", "substrate": "Ir(100)", "series": ["Whole layers on Ir(100), by the metal", "Whole layers of Pt, by the substrate"], "slab": "The slab was cut from the bulk crystal, and its lowest 2 atoms are held. Its cell has 9 atoms.", "method": "Plane-wave PAW DFT, with a dipole correction, a 18×18 k-mesh shifted off Γ and 0.15 eV of Gaussian smearing, from which the energies are extrapolated to none. r²SCAN+rVV10 (cutoff 570 eV) chose the structures. PBEsol (420 eV), rev-vdW-DF2 (420 eV) and RPBE (420 eV) relaxed those again wherever they give a value, with no wider search. Each of these has its own lattice constant. In the DFT code each final energy had a search for lower electronic states with collinear spins, which doesn't try every magnetic order. There is no spin–orbit, zero-point or thermal term, and no vibrations were calculated. The free atom is in each method's lowest state, which needn't be the real atom's.", "search": "Each layer has one atom in the face's smallest cell. It was relaxed from each deep hollow of the best stack so far. Each method then relaxed the best again from a shifted start with no symmetry, while the other places may be saddles. The buried layer began as the first, with its atom and the substrate's top one swapped. The face's smallest cell allows nothing with a longer period, such as a slightly denser or looser layer, a dislocation, a ripple, or an alloy or antiferromagnetic order within a layer, any of which could lie lower. The clean face is unreconstructed too, which favours wetting where the real one reconstructs.", "definitions": "A layer's energy is the best stack's with it less the best without it, for each atom, over the unstrained bulk metal. If the first is negative, a whole layer is lower than large islands on this bare surface, so the metal wets it in equilibrium. If it's positive, this pseudomorphic layer alone doesn't wet.", "known_errors": "This method missed our own mark against measurements. In r²SCAN+rVV10 the first layer's sign gave the observed growth in 29 of 35 pairs, and wrongly said 'wets' in 1 and 'does not wet' in 5, while guessing that metals alone are wetted gets 29. Most of the latter misses are cobalt's. Real growth needn't be in equilibrium, and no nitride or carbide was among those pairs. On twelve of their own faces, metals' layers, which should be zero, were within 0.04 eV of it (about 1% of their cohesive energies). The smallest cell can hold a layer that isn't stable. Growing a stack layer by layer can miss a lower one. ", "doubts": ["Some of these results are doubtful; see the notes after them."], "layers'_energies_over_the_bulk_metal_eV": {"layer 1": {"r²SCAN+rVV10": -0.54, "PBEsol": -0.53, "rev-vdW-DF2": -0.5, "RPBE": -0.5}, "layer 2": {"r²SCAN+rVV10": 0.03, "PBEsol": 0.04, "rev-vdW-DF2": 0.03, "RPBE": 0.03}, "layer 3": {"r²SCAN+rVV10": 0.08, "PBEsol": 0.07, "rev-vdW-DF2": 0.07, "RPBE": 0.07}}, "agreement_on_the_sign": {"layer 1": "all 4 methods agree", "layer 2": "too close to tell, as a value is within 0.04 eV of zero", "layer 3": "all 4 methods agree"}, "first_layer's_change_of_the_surface_energy_J_per_m2": {"r²SCAN+rVV10": -1.17, "PBEsol": -1.15, "rev-vdW-DF2": -1.09, "RPBE": -1.07}, "first_layer's_binding_against_free_atoms_eV": {"r²SCAN+rVV10": 6.65, "PBEsol": 6.94, "rev-vdW-DF2": 6.41, "RPBE": 5.33}, "first_layer_buried_under_the_substrate's_top_layer_over_lying_on_it_eV": {"r²SCAN+rVV10": 0.85, "PBEsol": 0.82, "rev-vdW-DF2": 0.79, "RPBE": 0.81}, "free_atom's_unpaired_electrons": {"r²SCAN+rVV10": 2.0, "PBEsol": 2.0, "rev-vdW-DF2": 2.0, "RPBE": 2.0}, "bulk_metal_cohesive_energy_eV": {"r²SCAN+rVV10": 6.11, "PBEsol": 6.41, "rev-vdW-DF2": 5.9, "RPBE": 4.83}, "in_r²SCAN+rVV10": {"surface_cell_ang": [[2.711, 0.0], [0.0, 2.711]], "bulk_metal": "fcc, with a = 3.926 Å", "principal_strains_of_the_layers_percent": {"against its own fcc (100)": [-2.3, -2.3]}, "clean_slab": {"work_function_eV": 5.73}, "with 1 layer": {"neighbours_beneath_from_the_first_layer_up": ["4 Ir at 2.71 Å, and straight above Ir at a depth of 3.79 Å"], "bader_charges_from_the_first_layer_up_e": [-0.14], "Hirshfeld_moments_from_the_first_layer_up_muB": [0.0], "top_layer's_d_band_centre_within_-10_to_8_eV_of_the_Fermi_level_eV": -2.69, "work_function_eV": 5.63, "atoms_ang": ["Ir 0.000 0.000 2.000", "Ir 1.356 1.356 3.917", "Ir 0.000 0.000 5.827", "Ir 1.356 1.356 7.758", "Ir 0.000 0.000 9.671", "Ir 1.356 1.356 11.580", "Ir 0.000 0.000 13.501", "Ir 1.356 1.356 15.436", "Ir 0.000 0.000 17.307", "Pt 1.356 1.356 19.229"]}, "with 2 layers": {"neighbours_beneath_from_the_first_layer_up": ["4 Ir at 2.74 Å, and straight above Ir at a depth of 3.83 Å", "4 Pt at 2.78 Å, and straight above Ir at a depth of 3.97 Å"], "bader_charges_from_the_first_layer_up_e": [-0.01, -0.08], "Hirshfeld_moments_from_the_first_layer_up_muB": [0.0, 0.0], "top_layer's_d_band_centre_within_-10_to_8_eV_of_the_Fermi_level_eV": -2.29, "work_function_eV": 5.78, "atoms_ang": ["Ir 0.000 0.000 2.000", "Ir 1.356 1.356 3.917", "Ir 0.000 0.000 5.827", "Ir 1.355 1.355 7.758", "Ir -0.001 -0.001 9.670", "Ir 1.355 1.355 11.581", "Ir -0.001 -0.001 13.500", "Ir 1.354 1.354 15.433", "Ir -0.001 -0.001 17.309", "Pt 1.355 1.355 19.267", "Pt 2.710 2.710 21.276"]}, "with 3 layers": {"neighbours_beneath_from_the_first_layer_up": ["4 Ir at 2.75 Å, and straight above Ir at a depth of 3.84 Å", "4 Pt at 2.81 Å, and straight above Ir at a depth of 4.02 Å", "4 Pt at 2.77 Å, and straight above Pt at a depth of 4.05 Å"], "bader_charges_from_the_first_layer_up_e": [-0.06, 0.02, -0.05], "Hirshfeld_moments_from_the_first_layer_up_muB": [0.0, 0.0, 0.0], "top_layer's_d_band_centre_within_-10_to_8_eV_of_the_Fermi_level_eV": -2.28, "work_function_eV": 5.89, "atoms_ang": ["Ir 0.000 0.000 2.000", "Ir 1.356 1.356 3.917", "Ir 0.001 0.001 5.828", "Ir 1.357 1.357 7.758", "Ir 0.002 0.002 9.670", "Ir 1.358 1.358 11.581", "Ir 0.003 0.003 13.501", "Ir 1.358 1.358 15.430", "Ir 0.003 0.003 17.304", "Pt 1.359 1.359 19.274", "Pt 2.715 2.715 21.324", "Pt 4.070 4.070 23.320"]}, "with the buried layer": {"top_atoms_ang": ["Ir 0.000 0.000 13.508", "Ir 1.356 1.356 15.394", "Pt 0.000 0.000 17.381", "Ir 1.356 1.356 19.289"]}}, "notes_on_the_results": {"doubts": ["The program questioned the state or energy of the free atom in PBEsol (fractionally_occupied_shell) and the free atom in rev-vdW-DF2 (fractionally_occupied_shell)."]}, "run_times": ["r²SCAN+rVV10 relaxation of a bulk metal in the DFT code, 2 runs (1 atoms): 10 to 12 s each on 8 vCPUs (AMD EPYC).", "r²SCAN+rVV10 relaxation of a clean slab (9 atoms): 123 s on 16 vCPUs (AMD EPYC).", "r²SCAN+rVV10 relaxation of whole layers, with the search for lower states, in the DFT code, 4 runs (10 to 12 atoms): 126 to 307 s each on 8 vCPUs (AMD EPYC).", "r²SCAN+rVV10 relaxation of whole layers from a shifted start, with no symmetry, in the DFT code, 8 runs (10 to 12 atoms): 78 to 149 s each on 8 vCPUs (AMD EPYC).", "PBEsol relaxation of a bulk metal in the DFT code, 2 runs (1 atoms): 7 to 8 s each on 8 vCPUs (AMD EPYC).", "PBEsol relaxation of a clean slab (9 atoms): 9 s on 16 vCPUs (AMD EPYC).", "PBEsol relaxation of whole layers, with the search for lower states, in the DFT code, 4 runs (10 to 12 atoms): 75 to 160 s each on 8 vCPUs (AMD EPYC, Intel Xeon).", "PBEsol relaxation of whole layers from a shifted start, with no symmetry, in the DFT code, 4 runs (10 to 12 atoms): 43 to 71 s each on 8 vCPUs (AMD EPYC).", "rev-vdW-DF2 relaxation of a bulk metal in the DFT code, 2 runs (1 atoms): 7 to 9 s each on 8 vCPUs (AMD EPYC).", "rev-vdW-DF2 relaxation of a clean slab (9 atoms): 11 s on 16 vCPUs (AMD EPYC).", "rev-vdW-DF2 relaxation of whole layers, with the search for lower states, in the DFT code, 4 runs (10 to 12 atoms): 48 to 121 s each on 8 vCPUs (AMD EPYC).", "rev-vdW-DF2 relaxation of whole layers from a shifted start, with no symmetry, in the DFT code, 4 runs (10 to 12 atoms): 48 to 91 s each on 8 vCPUs (AMD EPYC).", "RPBE relaxation of a bulk metal in the DFT code, 2 runs (1 atoms): 8 to 9 s each on 8 vCPUs (AMD EPYC).", "RPBE relaxation of a clean slab (9 atoms): 9 s on 16 vCPUs (AMD EPYC).", "RPBE relaxation of whole layers, with the search for lower states, in the DFT code, 4 runs (10 to 12 atoms): 72 to 104 s each on 8 vCPUs (AMD EPYC).", "RPBE relaxation of whole layers from a shifted start, with no symmetry, in the DFT code, 4 runs (10 to 12 atoms): 40 to 65 s each on 8 vCPUs (AMD EPYC).", "r²SCAN+rVV10 single point of a clean slab, with the search for lower states, in the DFT code (9 atoms): 98 s on 16 vCPUs (AMD EPYC).", "r²SCAN+rVV10 states of a free atom in the DFT code (1 atoms): 323 s on 8 vCPUs (AMD EPYC).", "PBEsol single point of a clean slab, with the search for lower states, in the DFT code (9 atoms): 37 s on 16 vCPUs (AMD EPYC).", "PBEsol states of a free atom in the DFT code (1 atoms): 16 s on 8 vCPUs (AMD EPYC).", "rev-vdW-DF2 single point of a clean slab, with the search for lower states, in the DFT code (9 atoms): 44 s on 16 vCPUs (AMD EPYC).", "rev-vdW-DF2 states of a free atom in the DFT code (1 atoms): 41 s on 8 vCPUs (AMD EPYC).", "RPBE single point of a clean slab, with the search for lower states, in the DFT code (9 atoms): 42 s on 16 vCPUs (AMD EPYC).", "RPBE states of a free atom in the DFT code (1 atoms): 24 s on 8 vCPUs (AMD EPYC)."]}